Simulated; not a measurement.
{"material": "Cmcm AgCuS(010) on Pbam PbZrO₃(100)", "family": "junctions of semiconductors and insulators", "design": {"substrate": "PbZrO3", "film": "AgCuS", "fit": 1}, "method": "One abrupt interface between two stoichiometric slabs in vacuum, at 0 K, with the film strained to the substrate. Indices are on the axes of each space group's standard setting. Each crystal was relaxed beforehand in r²SCAN+rVV10 in VASP. The learned potential PET-MAD ranked its faces and endings, and with D3 chose the arrangement, and but for magnetic metals and some other magnets set the film's thinning and inner displacements and each slab's far face, which DFT holds as they are. r²SCAN+rVV10 in our DFT code (PAW, 480 eV, dipole correction) relaxed up to 6 Å on each side of the interface, and the same atoms of each slab alone, for up to three pairs of endings. The values are those of the pair with the highest work of separation less the cost of its two cuts, which is the potential's less what the bare slabs gain in DFT. Band edges are those of the unstrained bulk crystals in HSE06, plus any spin–orbit shift from r²SCAN in VASP, lined up by the atoms' potentials in each slab's middle, and followed to the interface along any field there.", "check_against_measurements": {"summary": "The valence offsets were compared with published measurements on 103 pairs, whatever face was measured, and the conduction offsets on 40, many of them derived from measured gaps. They were 0.91 and 0.93 eV off (root mean square). Half of the valence offsets were within 0.38 eV, but 19 missed by over 1 eV, and the worst by 3.9 eV. Sorted afterwards, those with a face that is said to be made neutral by a partly filled plane, or with a warning of a field, did no better than predicting no change, and those with a gap of over 6 eV were about 1.2 eV off. The work and the dipole are unchecked. About a fifth of the library was added after this comparison: most of its magnets, ordered alloys and semimetals, every crystal of over 24 atoms, and those with Pr, Nd or a noble gas.", "properties": {"valence offset": {"bar": "missed, with a mean error in a change of 0.92 eV, against a bar of 0.35 and 1.76 for predicting no change", "least_change_taken_as_resolved": "0.95 eV"}, "conduction offset": {"bar": "missed, with a mean error in a change of 0.70 eV, against a bar of 0.35 and 1.42 for predicting no change", "least_change_taken_as_resolved": "0.95 eV"}}}, "warnings": ["Only those faces of PbZrO₃ that have small cells were tried, so it may have one of lower energy.", "Nothing tests how far the two crystals would react in time, or whether this interface could be grown. Other faces, endings or oxygen contents can give very different values."], "caution": "Some of these results are doubtful; see the notes after them.", "substrate": {"formula": "PbZrO3", "space_group": "Pbam", "lattice_lengths_A": [5.88, 11.804, 8.193], "face": "(100)", "cells_in_the_ending": 1, "outer_planes_before_relaxing": "O₂, Pb₂Zr₂ at 0.4 Å, O₆ at 1.7 Å, O₂ at 1.9 Å (the cut goes through a plane of Pb₃Zr₄O₃, and leaves it partly filled, with Pb₂Zr₂O)", "on_the_relaxed_bare_face": "each element's outermost atom lies at a depth of 0.0 Å for O, 0.6 Å for Zr and 0.8 Å for Pb", "hse06_gap_eV": 3.53, "r2scan_rvv10_gap_without_spin_orbit_coupling_eV": 3.12, "spin_orbit_coupling_included": true, "bare_ionisation_energy_eV": 5.63, "bare_electron_affinity_eV": 2.1}, "film": {"formula": "AgCuS", "space_group": "Cmcm", "lattice_lengths_A": [3.934, 6.718, 8.112], "face": "(010)", "cells_in_the_ending": 1, "outer_planes_before_relaxing": "S, Ag₂Cu at 1.3 Å, Cu at 1.6 Å, S at 2.7 Å", "on_the_relaxed_bare_face": "each element's outermost atom lies at a depth of 0.0 Å for S, 1.0 Å for Cu and 1.2 Å for Ag", "note": "The lattice lengths are the unstrained crystal's, and the bare levels the strained film's.", "hse06_gap_eV": 1.13, "r2scan_rvv10_gap_without_spin_orbit_coupling_eV": 0.47, "spin_orbit_coupling_included": true, "bare_ionisation_energy_eV": 5.81, "bare_electron_affinity_eV": 4.68}, "fit": "3 cells of AgCuS(010) on 1 of PbZrO₃(100), with [001] along [001], in 96.7 Å² and 266 atoms; the film is strained by +1.0% and +0.0% in the plane and −0.3% along its normal", "values": {"valence_offset_eV": 0.48, "conduction_offset_eV": -1.92, "work_of_separation_J_per_m2": 0.56, "shortest_distance_across_A": 1.86, "interface_dipole_eV": 0.66, "alignment": "straddling (type I), with the lower conduction edge in AgCuS and the higher valence edge in AgCuS"}, "standard_errors": {"work_of_separation_J_per_m2": 0.01, "valence_offset_eV": 0.01, "conduction_offset_eV": 0.01, "interface_dipole_eV": 0.08}, "definitions": {"valence_offset_eV": "The film's valence edge less the substrate's.", "conduction_offset_eV": "The film's conduction edge less the substrate's.", "work_of_separation_J_per_m2": "The energy to part the interface into two relaxed slabs, with the film still strained.", "shortest_distance_across_A": "The shortest distance between an atom of the substrate and one of the film.", "interface_dipole_eV": "How far joining raises the film's levels against the substrate's, from where a common vacuum level puts them.", "standard_errors": "Rough allowances for tied endings, a field in a slab, charge in r²SCAN's bands or a semimetal's gap on the k-mesh. They aren't statistical, and leave out the method's own error."}, "search": ["the learned potential PET-MAD, with D3's dispersion, relaxed 32 placings of 2 pairs of endings, and has a work of separation of 0.64 J/m² for this one", "PbZrO₃ ends, before relaxing and in one cell of its face, in O₂, Pb₂Zr₂ at 0.4 Å, O₆ at 1.7 Å, O₂ at 1.9 Å (the cut goes through a plane of Pb₃Zr₄O₃, and leaves it partly filled, with Pb₂Zr₂O)", "AgCuS ends, before relaxing and in one cell of its face, in S, Ag₂Cu at 1.3 Å, Cu at 1.6 Å, S at 2.7 Å"], "other_endings": ["in the same DFT with PbZrO₃ ending in PbO₂, PbZr₂ at 0.4 Å, O₆ at 1.7 Å, O₂ at 1.9 Å (the cut goes through a plane of Pb₂Zr₄O₂, and leaves it partly filled, with PbZr₂O₂), which ranks 0.01 J/m² behind: valence offset +0.50 eV, conduction offset −1.91 eV, dipole +0.82 eV and work of separation 0.55 J/m², with a bare ionisation energy of 5.49 eV for PbZrO₃ and Cu–O nearest across (its joined cell's furthest atom, of Ag, moved 1.37 Å; less sure, for a rearranged joined cell, a rearranged bare slab and the start of a reaction or of mixing)", "another pair of endings ties with the first, in this ranking or in the potential's alone, so its values could have come first"], "bonding": "shortest distance across 1.86 Å (Cu–O, the film's atom first); contacts within 1.17 times their covalent radii and 0.7 Å of both atoms' shortest: Cu–O 1.0 per nm² at 1.86 Å, Ag–O 1.0 per nm² at 2.36 Å, S–Zr 2.1 per nm² at 2.88–2.90 Å, Cu–Zr 1.0 per nm² at 3.03 Å", "structure": {"cell_A": [[8.193, 0.0, 0.0], [0.0, 11.804, 0.0], [0.0, 0.0, 60.48]], "symbols": "O O Zr Zr Pb Pb O O O O O O O O O Pb Pb O Zr Zr Zr Zr O Pb Pb O O O O O O O O O O Pb Pb O Zr Zr Zr Zr O Pb Pb O O O O O O O O O O Pb Pb O Zr Zr Zr Zr O Pb Pb O O O O O O O O O O Pb Pb O Zr Zr Zr Zr O Pb Pb O O O O O O O O O O Pb Pb O Zr Zr Zr Zr O Pb Pb O O O O O O O O O O Pb Pb O Zr Zr Zr Zr O Pb Pb O O O O O O O O O Pb Pb Zr Zr O O S Cu Ag Ag Cu S S Cu Ag Ag Cu S S Cu Ag Ag Cu S S Cu Ag Ag Cu S S Cu Ag Ag Cu S S Cu Ag Ag Cu S S Cu Ag Ag Cu S S Cu Ag Ag Cu S S Cu Ag Ag Cu S S Cu Ag Ag Cu S S Cu Ag Ag Cu S S Cu Ag Ag Cu S S Cu Ag Ag Cu S S Cu Ag Ag Cu S S Cu Ag Ag Cu S S Cu Ag Ag Cu S S Cu Ag Ag Cu S S Cu Ag Ag Cu S S Cu Ag Ag Cu S S Cu Ag Ag Cu S S Cu Ag Ag Cu S", "substrate_atoms": 140, "positions_from_the_learned_potential_A": [[0.01, 1.43, 7.51], [4.1, 1.38, 7.57], [2.07, 1.3, 8.12], [6.13, 1.26, 8.11], [8.16, 4.05, 8.27], [4.18, 4.57, 8.33], [1.9, 2.95, 9.14], [6.3, 2.93, 9.09], [5.84, 5.67, 9.29], [2.52, 5.72, 9.31], [6.1, 11.78, 9.49], [2.06, 11.71, 9.4], [6.6, 8.8, 9.59], [1.73, 8.58, 9.82], [0.02, 4.57, 10.49], [3.66, 7.38, 10.46], [8.13, 7.49, 8.97], [4.12, 3.99, 10.71], [6.16, 10.19, 10.87], [1.99, 10.26, 10.89], [6.13, 4.52, 10.96], [2.07, 4.44, 10.93], [4.07, 9.98, 11.05], [8.17, 1.46, 11.21], [4.15, 1.39, 11.25], [8.19, 10.74, 11.32], [6.38, 2.8, 12.15], [1.81, 2.85, 12.21], [2.43, 0.03, 12.36], [5.75, 0.02, 12.38], [2.3, 5.98, 12.25], [5.98, 5.85, 12.42], [1.86, 9.05, 12.66], [6.35, 9.03, 12.62], [0.0, 1.11, 13.55], [4.1, 10.35, 13.56], [0.0, 10.28, 13.6], [4.1, 1.86, 13.69], [2.05, 7.37, 13.79], [6.14, 7.37, 13.79], [2.05, 1.47, 13.89], [6.14, 1.47, 13.89], [4.1, 7.76, 13.99], [0.0, 4.38, 14.08], [4.1, 4.45, 14.12], [0.0, 7.01, 14.14], [1.79, 3.09, 15.13], [6.41, 3.09, 15.13], [5.75, 5.9, 15.31], [2.44, 5.9, 15.31], [5.96, 0.0, 15.31], [2.23, 0.0, 15.31], [6.41, 8.72, 15.49], [1.79, 8.72, 15.49], [0.0, 4.79, 16.49], [4.1, 7.35, 16.5], [0.0, 7.42, 16.54], [4.1, 4.04, 16.63], [6.14, 10.34, 16.73], [2.05, 10.34, 16.73], [6.14, 4.43, 16.83], [2.05, 4.43, 16.83], [4.1, 9.95, 16.93], [0.0, 1.52, 17.02], [4.1, 1.45, 17.06], [0.0, 10.69, 17.08], [6.41, 2.82, 18.07], [1.79, 2.82, 18.07], [2.44, 0.0, 18.25], [5.75, 0.0, 18.25], [2.23, 5.9, 18.25], [5.96, 5.9, 18.25], [1.79, 8.99, 18.43], [6.41, 8.99, 18.43], [0.0, 1.11, 19.43], [4.1, 10.35, 19.44], [0.0, 10.28, 19.48], [4.1, 1.86, 19.57], [2.05, 7.37, 19.67], [6.14, 7.37, 19.67], [2.05, 1.47, 19.77], [6.14, 1.47, 19.77], [4.1, 7.76, 19.87], [0.0, 4.38, 19.96], [4.1, 4.45, 20.0], [0.0, 7.01, 20.02], [1.79, 3.09, 21.01], [6.41, 3.09, 21.01], [5.75, 5.9, 21.19], [2.44, 5.9, 21.19], [5.96, 0.0, 21.19], [2.23, 0.0, 21.19], [6.41, 8.72, 21.37], [1.79, 8.72, 21.37], [0.0, 4.79, 22.37], [4.1, 7.35, 22.38], [0.0, 7.42, 22.42], [4.1, 4.04, 22.51], [6.14, 10.34, 22.61], [2.05, 10.34, 22.61], [6.14, 4.43, 22.71], [2.05, 4.43, 22.71], [4.1, 9.95, 22.81], [8.16, 1.52, 22.93], [4.12, 1.44, 22.97], [0.0, 10.63, 22.94], [6.47, 2.85, 23.97], [1.7, 2.85, 23.96], [2.46, 0.05, 24.06], [5.73, 0.04, 24.07], [2.18, 5.99, 24.04], [6.01, 5.96, 24.07], [1.88, 9.02, 24.35], [6.36, 9.04, 24.35], [8.18, 1.06, 25.22], [4.11, 10.34, 25.26], [8.18, 10.26, 25.35], [4.07, 1.92, 25.49], [2.08, 7.29, 25.55], [6.12, 7.33, 25.5], [2.01, 1.49, 25.61], [6.14, 1.53, 25.7], [4.14, 7.83, 25.78], [8.14, 4.22, 26.08], [3.78, 3.94, 27.18], [0.02, 7.22, 25.9], [1.72, 3.0, 26.9], [6.54, 2.99, 26.92], [6.0, 6.24, 27.26], [2.6, 5.93, 27.06], [6.07, 11.71, 26.99], [2.13, 11.71, 26.93], [6.49, 8.9, 27.39], [1.87, 8.7, 27.36], [4.11, 7.29, 28.15], [7.86, 7.28, 28.2], [6.14, 10.5, 28.49], [2.08, 10.37, 28.29], [4.06, 10.24, 28.81], [0.14, 10.54, 29.11], [1.15, 8.86, 52.97], [1.15, 10.83, 51.92], [7.36, 8.86, 51.57], [3.13, 8.86, 51.57], [5.22, 10.83, 51.07], [5.25, 0.99, 50.32], [1.14, 10.82, 49.58], [1.15, 0.99, 48.51], [7.32, 10.83, 48.18], [3.17, 10.82, 48.2], [5.24, 0.99, 48.0], [5.24, 10.83, 46.91], [1.15, 0.99, 46.24], [1.15, 10.83, 45.16], [7.29, 8.86, 44.89], [3.2, 8.86, 44.9], [5.24, 10.83, 44.64], [5.24, 8.86, 43.56], [1.15, 10.82, 42.89], [1.15, 8.86, 41.81], [7.29, 10.82, 41.54], [3.2, 10.83, 41.55], [5.24, 8.86, 41.29], [5.24, 10.83, 40.21], [1.15, 8.86, 39.54], [1.15, 10.83, 38.46], [7.29, 8.86, 38.19], [3.2, 8.86, 38.2], [5.24, 10.83, 37.94], [5.24, 8.86, 36.86], [1.15, 10.82, 36.19], [1.15, 8.83, 34.96], [7.32, 11.01, 34.9], [3.27, 10.76, 35.03], [5.3, 8.84, 34.58], [5.28, 10.87, 33.63], [1.8, 9.54, 32.62], [0.66, 10.1, 30.85], [7.45, 8.9, 32.91], [3.68, 9.13, 31.1], [5.84, 10.81, 31.44], [6.17, 8.68, 30.7], [1.15, 0.99, 52.97], [1.15, 2.96, 51.92], [7.36, 0.99, 51.57], [3.13, 0.99, 51.57], [5.22, 2.96, 51.07], [5.25, 4.92, 50.32], [1.14, 2.96, 49.58], [1.15, 4.92, 48.51], [7.32, 2.96, 48.18], [3.17, 2.95, 48.2], [5.24, 4.92, 48.0], [5.24, 2.96, 46.91], [1.15, 4.92, 46.24], [1.15, 2.96, 45.16], [7.29, 0.99, 44.89], [3.2, 0.99, 44.9], [5.24, 2.96, 44.64], [5.24, 0.99, 43.56], [1.15, 2.95, 42.89], [1.15, 0.99, 41.81], [7.29, 2.96, 41.54], [3.2, 2.96, 41.55], [5.24, 0.99, 41.29], [5.24, 2.96, 40.21], [1.15, 0.99, 39.54], [1.15, 2.96, 38.46], [7.29, 0.99, 38.19], [3.2, 0.99, 38.2], [5.24, 2.96, 37.94], [5.24, 0.99, 36.86], [1.15, 2.95, 36.19], [1.35, 0.96, 35.03], [7.36, 2.8, 34.74], [3.19, 3.1, 34.8], [5.22, 1.06, 34.61], [5.28, 2.96, 33.47], [1.6, 1.15, 32.75], [1.28, 3.27, 32.72], [7.71, 1.09, 31.59], [3.6, 0.67, 31.47], [5.21, 2.86, 31.18], [5.73, 0.9, 30.23], [1.15, 4.93, 52.97], [1.15, 6.89, 51.92], [7.36, 4.93, 51.57], [3.13, 4.93, 51.57], [5.22, 6.89, 51.07], [5.25, 8.86, 50.32], [1.14, 6.89, 49.58], [1.15, 8.86, 48.51], [7.32, 6.89, 48.18], [3.17, 6.89, 48.2], [5.24, 8.86, 48.0], [5.24, 6.89, 46.91], [1.15, 8.86, 46.24], [1.15, 6.89, 45.16], [7.29, 4.92, 44.89], [3.2, 4.92, 44.9], [5.24, 6.89, 44.64], [5.24, 4.93, 43.56], [1.15, 6.89, 42.89], [1.15, 4.92, 41.81], [7.29, 6.89, 41.54], [3.2, 6.89, 41.55], [5.24, 4.92, 41.29], [5.24, 6.89, 40.21], [1.15, 4.92, 39.54], [1.15, 6.89, 38.46], [7.29, 4.92, 38.19], [3.2, 4.92, 38.2], [5.24, 6.89, 37.94], [5.24, 4.93, 36.86], [1.15, 6.89, 36.19], [1.02, 4.88, 35.0], [7.24, 6.89, 34.95], [3.18, 6.84, 34.89], [5.27, 4.87, 34.6], [5.19, 6.85, 33.56], [0.77, 5.37, 32.68], [1.55, 7.4, 32.63], [7.06, 4.81, 31.3], [2.98, 5.15, 31.62], [5.18, 6.73, 31.26], [4.87, 4.82, 30.14]], "relaxed_positions_A": [[0.01, 1.43, 7.51], [4.1, 1.38, 7.57], [2.07, 1.3, 8.12], [6.13, 1.26, 8.11], [8.16, 4.05, 8.27], [4.18, 4.57, 8.33], [1.9, 2.95, 9.14], [6.3, 2.93, 9.09], [5.84, 5.67, 9.29], [2.52, 5.72, 9.31], [6.1, 11.78, 9.49], [2.06, 11.71, 9.4], [6.6, 8.8, 9.59], [1.73, 8.58, 9.82], [0.02, 4.57, 10.49], [3.66, 7.38, 10.46], [8.13, 7.49, 8.97], [4.12, 3.99, 10.71], [6.16, 10.19, 10.87], [1.99, 10.26, 10.89], [6.13, 4.52, 10.96], [2.07, 4.44, 10.93], [4.07, 9.98, 11.05], [8.17, 1.46, 11.21], [4.15, 1.39, 11.25], [8.19, 10.74, 11.32], [6.38, 2.8, 12.15], [1.81, 2.85, 12.21], [2.43, 0.03, 12.36], [5.75, 0.02, 12.38], [2.3, 5.98, 12.25], [5.98, 5.85, 12.42], [1.86, 9.05, 12.66], [6.35, 9.03, 12.62], [0.0, 1.11, 13.55], [4.1, 10.35, 13.56], [0.0, 10.28, 13.6], [4.1, 1.86, 13.69], [2.05, 7.37, 13.79], [6.14, 7.37, 13.79], [2.05, 1.47, 13.89], [6.14, 1.47, 13.89], [4.1, 7.76, 13.99], [0.0, 4.38, 14.08], [4.1, 4.45, 14.12], [0.0, 7.01, 14.14], [1.79, 3.09, 15.13], [6.41, 3.09, 15.13], [5.75, 5.9, 15.31], [2.44, 5.9, 15.31], [5.96, 0.0, 15.31], [2.23, 0.0, 15.31], [6.41, 8.72, 15.49], [1.79, 8.72, 15.49], [0.0, 4.79, 16.49], [4.1, 7.35, 16.5], [0.0, 7.42, 16.54], [4.1, 4.04, 16.63], [6.14, 10.34, 16.73], [2.05, 10.34, 16.73], [6.14, 4.43, 16.83], [2.05, 4.43, 16.83], [4.1, 9.95, 16.93], [0.0, 1.52, 17.02], [4.1, 1.45, 17.06], [0.0, 10.69, 17.08], [6.41, 2.82, 18.07], [1.79, 2.82, 18.07], [2.44, 0.0, 18.25], [5.75, 0.0, 18.25], [2.23, 5.9, 18.25], [5.96, 5.9, 18.25], [1.79, 8.99, 18.43], [6.41, 8.99, 18.43], [0.0, 1.11, 19.43], [4.1, 10.35, 19.44], [0.0, 10.28, 19.48], [4.1, 1.86, 19.57], [2.05, 7.37, 19.67], [6.14, 7.37, 19.67], [2.05, 1.47, 19.77], [6.14, 1.47, 19.77], [4.1, 7.76, 19.87], [0.0, 4.38, 19.96], [4.1, 4.45, 20.0], [0.0, 7.01, 20.02], [1.79, 3.09, 21.01], [6.41, 3.09, 21.01], [5.75, 5.9, 21.19], [2.44, 5.9, 21.19], [5.96, 0.0, 21.19], [2.23, 0.0, 21.19], [6.41, 8.72, 21.37], [1.79, 8.72, 21.37], [0.0, 4.79, 22.37], [4.1, 7.35, 22.38], [0.0, 7.42, 22.42], [4.1, 4.04, 22.51], [6.14, 10.34, 22.61], [2.05, 10.34, 22.61], [6.14, 4.43, 22.71], [2.05, 4.43, 22.71], [4.1, 9.95, 22.81], [8.15, 1.53, 22.9], [4.12, 1.41, 22.91], [0.0, 10.62, 22.98], [6.5, 2.87, 24.0], [1.66, 2.86, 23.98], [2.48, 0.06, 24.06], [5.72, 0.05, 24.07], [2.17, 6.0, 24.04], [6.0, 5.96, 24.08], [1.9, 9.03, 24.39], [6.34, 9.06, 24.38], [8.18, 1.03, 25.23], [4.1, 10.33, 25.24], [8.18, 10.28, 25.35], [4.07, 1.96, 25.52], [2.07, 7.3, 25.54], [6.12, 7.33, 25.49], [2.01, 1.49, 25.59], [6.13, 1.53, 25.69], [4.13, 7.83, 25.82], [8.13, 4.18, 25.99], [3.76, 3.91, 27.15], [0.01, 7.22, 25.93], [1.7, 2.99, 26.91], [6.59, 2.96, 26.92], [5.97, 6.25, 27.27], [2.61, 5.92, 27.05], [6.06, 11.71, 27.02], [2.14, 11.7, 26.92], [6.48, 8.9, 27.44], [1.87, 8.7, 27.39], [4.08, 7.27, 28.12], [7.84, 7.23, 28.19], [6.14, 10.5, 28.49], [2.06, 10.38, 28.28], [4.04, 10.25, 28.87], [0.13, 10.57, 29.16], [1.19, 8.89, 53.02], [1.19, 10.86, 51.96], [7.4, 8.89, 51.61], [3.17, 8.89, 51.62], [5.26, 10.85, 51.11], [5.29, 1.02, 50.37], [1.18, 10.85, 49.63], [1.19, 1.01, 48.56], [7.36, 10.85, 48.23], [3.21, 10.85, 48.25], [5.28, 1.02, 48.04], [5.28, 10.85, 46.96], [1.19, 1.01, 46.28], [1.19, 10.85, 45.21], [7.33, 8.88, 44.94], [3.24, 8.89, 44.95], [5.28, 10.85, 44.68], [5.28, 8.89, 43.61], [1.19, 10.85, 42.93], [1.19, 8.88, 41.86], [7.33, 10.85, 41.59], [3.24, 10.85, 41.6], [5.28, 8.89, 41.33], [5.28, 10.85, 40.26], [1.19, 8.88, 39.58], [1.19, 10.85, 38.51], [7.33, 8.88, 38.24], [3.24, 8.89, 38.25], [5.28, 10.85, 37.98], [5.28, 8.89, 36.91], [1.19, 10.85, 36.23], [1.2, 8.85, 34.97], [7.34, 10.97, 34.97], [3.25, 10.81, 34.96], [5.32, 8.86, 34.63], [5.31, 10.88, 33.68], [1.83, 9.58, 32.64], [0.64, 10.11, 30.88], [7.51, 8.86, 32.95], [3.6, 9.16, 30.92], [5.77, 10.83, 31.48], [6.21, 8.73, 30.79], [1.19, 1.02, 53.02], [1.19, 2.99, 51.96], [7.4, 1.02, 51.61], [3.17, 1.02, 51.62], [5.26, 2.98, 51.11], [5.29, 4.95, 50.37], [1.18, 2.98, 49.63], [1.19, 4.95, 48.56], [7.36, 2.98, 48.23], [3.21, 2.98, 48.25], [5.28, 4.95, 48.04], [5.28, 2.98, 46.96], [1.19, 4.95, 46.28], [1.19, 2.98, 45.21], [7.33, 1.01, 44.94], [3.24, 1.02, 44.95], [5.28, 2.98, 44.68], [5.28, 1.02, 43.61], [1.19, 2.98, 42.93], [1.19, 1.02, 41.86], [7.33, 2.98, 41.59], [3.24, 2.98, 41.6], [5.28, 1.02, 41.33], [5.28, 2.98, 40.26], [1.19, 1.01, 39.58], [1.19, 2.98, 38.51], [7.33, 1.01, 38.24], [3.24, 1.02, 38.25], [5.28, 2.98, 37.98], [5.28, 1.02, 36.91], [1.19, 2.98, 36.23], [1.3, 0.99, 35.07], [7.38, 2.87, 34.82], [3.21, 3.07, 34.81], [5.25, 1.07, 34.66], [5.32, 2.97, 33.52], [1.54, 1.2, 32.8], [1.3, 3.32, 32.7], [7.7, 1.01, 31.57], [3.55, 0.74, 31.53], [5.3, 2.88, 31.21], [5.66, 0.9, 30.28], [1.19, 4.95, 53.02], [1.19, 6.92, 51.96], [7.4, 4.96, 51.61], [3.17, 4.95, 51.62], [5.26, 6.92, 51.11], [5.29, 8.89, 50.37], [1.18, 6.92, 49.63], [1.19, 8.88, 48.56], [7.36, 6.92, 48.23], [3.21, 6.91, 48.25], [5.28, 8.89, 48.04], [5.28, 6.92, 46.96], [1.19, 8.88, 46.28], [1.19, 6.92, 45.21], [7.33, 4.95, 44.94], [3.24, 4.95, 44.95], [5.28, 6.92, 44.68], [5.28, 4.95, 43.61], [1.19, 6.92, 42.93], [1.19, 4.95, 41.86], [7.33, 6.92, 41.59], [3.24, 6.92, 41.6], [5.28, 4.95, 41.33], [5.28, 6.92, 40.26], [1.19, 4.95, 39.58], [1.19, 6.92, 38.51], [7.33, 4.95, 38.24], [3.24, 4.95, 38.25], [5.28, 6.92, 37.98], [5.28, 4.95, 36.91], [1.19, 6.92, 36.23], [1.11, 4.9, 35.04], [7.24, 6.9, 35.07], [3.23, 6.87, 34.95], [5.29, 4.89, 34.64], [5.25, 6.87, 33.62], [0.9, 5.43, 32.78], [1.69, 7.45, 32.6], [7.16, 4.85, 31.44], [3.08, 5.1, 31.67], [5.24, 6.8, 31.29], [5.0, 4.86, 30.23]], "largest_force_eV_per_A": 0.041}, "notes_on_the_results": {"warnings": ["PbZrO₃'s bare levels, and so the dipole, are those of its partly filled plane, and may be far from a real surface's. So may the line-up, where the crystals hardly bond.", "The joined cell has rearranged, moving an atom of Pb in PbZrO₃ by 1.4 Å and an atom of Ag in AgCuS by 1.4 Å, and another search could end elsewhere.", "The crystals have begun to react or mix, and the values include that. These atoms have lost at least half of their shortest bonds to their own crystal, and are bonded to the other: 1 Cu of AgCuS (from S to O).", "Alone, the slab of AgCuS has rearranged, moving an atom of Cu by 2.1 Å. Its bare levels are that slab's, and the work is measured against it."]}, "run_times": ["structure search with the learned potential PET-MAD and D3 (266 atoms): 1,274 s on 16 vCPUs (AMD EPYC).", "r²SCAN+rVV10 potentials and edges of a bulk crystal in our DFT code, 2 runs (6 to 40 atoms): 9 to 16 s each on 16 vCPUs (AMD EPYC, Intel Xeon).", "HSE06 band edges of a bulk crystal in our DFT code (40 atoms): 50 s on 60 vCPUs (AMD EPYC).", "HSE06 band edges of a bulk crystal in our DFT code (6 atoms): 13 s on 16 vCPUs (AMD EPYC).", "r²SCAN+rVV10 relaxation of a slab in our DFT code, 5 runs (126 to 266 atoms): 138 to 4,327 s each on 16 vCPUs (Intel Xeon).", "r²SCAN+rVV10 single point of a slab in our DFT code, 2 runs (266 atoms): 527 to 741 s each on 60 vCPUs (Intel Xeon).", "r²SCAN+rVV10 single point of a slab in our DFT code, 3 runs (126 to 140 atoms): 126 to 239 s each on 16 vCPUs (Intel Xeon)."]}